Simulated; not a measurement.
{"series": "Diffusion of Cl along the Σ13 (431)[-111] symmetric tilt boundary of metals", "what_changes": "the host", "about": "These values are gathered from the members' own records, and the series may have further members that aren't given here. A pair of members is compared in the methods that have both. The methods disagree on it if two put it in opposite orders, each by more than any stated margin, and it's otherwise too close to tell if one is within that margin. Signs are counted likewise. A percentage is null where the mean size is within the margin. Agreement between methods doesn't show that they're right.", "quantities": [{"quantity": "activation energy in the easiest direction, in eV", "methods_and_checks": ["r²SCAN forms and saddles in the DFT code, from a learned potential's search, with the other methods as single points on those structures, scaled to their own lattices. They're at 0 K, with one defect in a small periodic cell. Each activation energy counts from the lowest state in its own cell, so a boundary that binds the mover can have a higher one than the crystal and still carry more. H, B, C, N and O were made to travel only as interstitials. This sort missed its lab check, of activation energies in metals. Differences between guests in one metal were off by 0.41 eV, or 148% of their measured size. Differences between metals' self-diffusion were off by 0.50 eV, or 54% of their measured size. Most guests' measurements are of the triple product, which includes segregation, and were compared with the route's top over the guest in the perfect crystal. The median of three of our higher-energy boundaries stood for a polycrystal. Each was taken in its easiest direction, though a real polycrystal needs the harder ones too."], "members": [{"member": "Cu (fcc)", "r²SCAN": 1.24, "PBEsol": 1.37, "RPBE": 1.11}, {"member": "Mo (bcc)", "r²SCAN": 0.8, "PBEsol": 0.76, "RPBE": 0.75}, {"member": "W (bcc)", "r²SCAN": 0.93, "PBEsol": 0.86, "RPBE": 0.85}], "agreement": {"margin": 0.05, "all methods": {"on_each_member's_sign": {"agree": 3, "disagree": 0}, "on_each_pair's_order": {"agree": 3, "disagree": 0}}, "PBEsol against r²SCAN": {"on_each_member's_sign": {"agree": 3, "disagree": 0}, "on_each_pair's_order": {"agree": 3, "disagree": 0}, "mean_difference": 0.00667, "mean_absolute_difference_as_percent_of_the_mean_size": 8.1, "mean_absolute_difference_in_changes_between_members_as_percent_of_their_mean_size": 45.5}, "RPBE against r²SCAN": {"on_each_member's_sign": {"agree": 3, "disagree": 0}, "on_each_pair's_order": {"agree": 3, "disagree": 0}, "mean_difference": -0.0867, "mean_absolute_difference_as_percent_of_the_mean_size": 8.8, "mean_absolute_difference_in_changes_between_members_as_percent_of_their_mean_size": 18.2}}}, {"quantity": "segregation energy of the lowest state, in eV (negative where it's bound)", "methods_and_checks": ["r²SCAN forms and saddles in the DFT code, from a learned potential's search, with the other methods as single points on those structures, scaled to their own lattices. They're at 0 K, with one defect in a small periodic cell. Each activation energy counts from the lowest state in its own cell, so a boundary that binds the mover can have a higher one than the crystal and still carry more. H, B, C, N and O were made to travel only as interstitials. This sort missed its lab check, of activation energies in metals. Differences between guests in one metal were off by 0.41 eV, or 148% of their measured size. Differences between metals' self-diffusion were off by 0.50 eV, or 54% of their measured size. Most guests' measurements are of the triple product, which includes segregation, and were compared with the route's top over the guest in the perfect crystal. The median of three of our higher-energy boundaries stood for a polycrystal. Each was taken in its easiest direction, though a real polycrystal needs the harder ones too."], "members": [{"member": "Cu (fcc)", "r²SCAN": -1.25, "PBEsol": -1.12, "RPBE": -1.1}, {"member": "Mo (bcc)", "r²SCAN": -1.74, "PBEsol": -1.5, "RPBE": -1.4}, {"member": "W (bcc)", "r²SCAN": -2.31, "PBEsol": -1.98, "RPBE": -1.86}], "agreement": {"margin": 0.05, "all methods": {"on_each_member's_sign": {"agree": 3, "disagree": 0}, "on_each_pair's_order": {"agree": 3, "disagree": 0}}, "PBEsol against r²SCAN": {"on_each_member's_sign": {"agree": 3, "disagree": 0}, "on_each_pair's_order": {"agree": 3, "disagree": 0}, "mean_difference": 0.233, "mean_absolute_difference_as_percent_of_the_mean_size": 13.2, "mean_absolute_difference_in_changes_between_members_as_percent_of_their_mean_size": 18.9}, "RPBE against r²SCAN": {"on_each_member's_sign": {"agree": 3, "disagree": 0}, "on_each_pair's_order": {"agree": 3, "disagree": 0}, "mean_difference": 0.313, "mean_absolute_difference_as_percent_of_the_mean_size": 17.7, "mean_absolute_difference_in_changes_between_members_as_percent_of_their_mean_size": 28.3}}}, {"quantity": "activation energy in the easiest direction less the perfect crystal's, in eV", "methods_and_checks": ["r²SCAN forms and saddles in the DFT code, from a learned potential's search, with the other methods as single points on those structures, scaled to their own lattices. They're at 0 K, with one defect in a small periodic cell. Each activation energy counts from the lowest state in its own cell, so a boundary that binds the mover can have a higher one than the crystal and still carry more. H, B, C, N and O were made to travel only as interstitials. This sort missed its lab check, of activation energies in metals. Differences between guests in one metal were off by 0.41 eV, or 148% of their measured size. Differences between metals' self-diffusion were off by 0.50 eV, or 54% of their measured size. Most guests' measurements are of the triple product, which includes segregation, and were compared with the route's top over the guest in the perfect crystal. The median of three of our higher-energy boundaries stood for a polycrystal. Each was taken in its easiest direction, though a real polycrystal needs the harder ones too."], "members": [{"member": "Cu (fcc)", "r²SCAN": -0.2, "PBEsol": -0.23, "RPBE": -0.14}, {"member": "Mo (bcc)", "r²SCAN": -2.27, "PBEsol": -2.41, "RPBE": -2.25}, {"member": "W (bcc)", "r²SCAN": -3.04, "PBEsol": -3.16, "RPBE": -3.02}], "agreement": {"margin": 0.05, "all methods": {"on_each_member's_sign": {"agree": 3, "disagree": 0}, "on_each_pair's_order": {"agree": 3, "disagree": 0}}, "PBEsol against r²SCAN": {"on_each_member's_sign": {"agree": 3, "disagree": 0}, "on_each_pair's_order": {"agree": 3, "disagree": 0}, "mean_difference": -0.0967, "mean_absolute_difference_as_percent_of_the_mean_size": 5.3, "mean_absolute_difference_in_changes_between_members_as_percent_of_their_mean_size": 3.9}, "RPBE against r²SCAN": {"on_each_member's_sign": {"agree": 3, "disagree": 0}, "on_each_pair's_order": {"agree": 3, "disagree": 0}, "mean_difference": 0.0333, "mean_absolute_difference_as_percent_of_the_mean_size": 1.8, "mean_absolute_difference_in_changes_between_members_as_percent_of_their_mean_size": 1.4}}}, {"quantity": "activation energy of that mover's dilute flux in the easiest direction less the perfect crystal's, in eV (with the segregation energy counted)", "methods_and_checks": ["r²SCAN forms and saddles in the DFT code, from a learned potential's search, with the other methods as single points on those structures, scaled to their own lattices. They're at 0 K, with one defect in a small periodic cell. Each activation energy counts from the lowest state in its own cell, so a boundary that binds the mover can have a higher one than the crystal and still carry more. H, B, C, N and O were made to travel only as interstitials. This sort missed its lab check, of activation energies in metals. Differences between guests in one metal were off by 0.41 eV, or 148% of their measured size. Differences between metals' self-diffusion were off by 0.50 eV, or 54% of their measured size. Most guests' measurements are of the triple product, which includes segregation, and were compared with the route's top over the guest in the perfect crystal. The median of three of our higher-energy boundaries stood for a polycrystal. Each was taken in its easiest direction, though a real polycrystal needs the harder ones too."], "members": [{"member": "Cu (fcc)", "r²SCAN": -1.46, "PBEsol": -1.35, "RPBE": -1.23}, {"member": "Mo (bcc)", "r²SCAN": -4.01, "PBEsol": -3.91, "RPBE": -3.65}, {"member": "W (bcc)", "r²SCAN": -5.35, "PBEsol": -5.14, "RPBE": -4.88}], "agreement": {"margin": 0.05, "all methods": {"on_each_member's_sign": {"agree": 3, "disagree": 0}, "on_each_pair's_order": {"agree": 3, "disagree": 0}}, "PBEsol against r²SCAN": {"on_each_member's_sign": {"agree": 3, "disagree": 0}, "on_each_pair's_order": {"agree": 3, "disagree": 0}, "mean_difference": 0.14, "mean_absolute_difference_as_percent_of_the_mean_size": 3.9, "mean_absolute_difference_in_changes_between_members_as_percent_of_their_mean_size": 2.8}, "RPBE against r²SCAN": {"on_each_member's_sign": {"agree": 3, "disagree": 0}, "on_each_pair's_order": {"agree": 3, "disagree": 0}, "mean_difference": 0.353, "mean_absolute_difference_as_percent_of_the_mean_size": 9.8, "mean_absolute_difference_in_changes_between_members_as_percent_of_their_mean_size": 6.2}}}]}